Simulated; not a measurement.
{"title": "Ordered monolayers of R–COOH (R = biphenyl-4-yl) on bare Cu₂O(111)", "method": "Plane-wave PAW DFT in VASP 6.6.1, at 0 K with no vibrations. rev-vdW-DF2 relaxed the structures, and r²SCAN+rVV10, optB88-vdW and BEEF-vdW are single points on those. The three vdW-DFs use VASP's recommended PAW datasets at 500 eV, and r²SCAN+rVV10 harder ones at 600 eV. The single points have real-space projectors, a dipole correction and on a metal a finer mesh of k-points than the relaxations. Smearing is Gaussian, of 0.15 eV on a metal and otherwise 0.03, and energies are extrapolated to none. At each density, rigid molecules with extended chains were packed from random starts, the learned potential PET-MAD-S with D3 relaxed and varied the best of those, and DFT relaxed the lowest few. The free molecule is the lowest of up to four conformers, with its chain extended. A second search on the potential began from the lowest arrangements of the heads and their protons that it had found with ethyl tails.", "known_errors": "This kind of calculation missed our marks against measured monolayers, each of which was compared at its measured density, or else at the one with the lowest energy per molecule. For 33 layers the change of work function was off by 0.5 to 0.6 eV (69 to 87%, by the functional), mostly too negative, which is about as poor as guessing one value. Only 8 of those were measured from a clean face, and there rev-vdW-DF2 was off by 0.4 eV (56%). The tilts of 22 were off by 23° (109%), mostly too large. The thicknesses of 13 were off by 18%, and the densities of 18 by 19%, both mostly too small. The energies are unchecked. A second, harder search of 55 random layers found a packing over 0.1 eV lower for 3 of them, by up to 0.3 eV (16%). It moved their changes of work function, which depend strongly on the packing, by about 0.14 eV (12%) on average, and by up to 1.6 eV. Finer k-points moved 16 layers' energies by at most 0.02 eV (0.3% on average). The layer is a perfect crystal with at most three molecules in its cell, on a flat face. So small a cell can space the heads unevenly, which overstates a layer's crowding. A real layer has disordered chains, domains and pinholes, and may rebuild the face, as thiolates do on Cu, Ag and Au by binding adatoms. The search started from the stated form of the head, with acidic protons free to move, so another form may be lower. No barrier to forming the layer, or to its falling apart, was calculated. The energies leave out the entropy that a gas loses on binding, and any solvent, so they don't by themselves say which density forms. ", "face": {"name": "bare Cu₂O(111)", "made": "The slab was cut from the bulk crystal, with 4 trilayers, of which the lowest 2 are held. Its back is bare and relaxed. It keeps the lattice constants of r²SCAN+rVV10, and was relaxed again in each layer's own cell.", "reference": "In some cells the clean face takes another form, which in rev-vdW-DF2 lowers its energy by 0.13 eV per nm², and changes its work function by -0.13 eV. The energies and changes of work function all count from that form, whose gain per area and vacuum level are from runs in one such cell.", "caveat": "This is the stoichiometric face, whose singly bonded Cu have sunk sideways, 1.6 Å from their sites, and move easily. A face without them may be more stable, and wasn't tried."}, "molecule": {"formula": "C₁₃H₁₀O₂", "smiles": "OC(=O)c1ccc(cc1)c1ccccc1", "R": "biphenyl-4-yl"}, "equation": "R–COOH → RCOO* + H*", "notation": "* marks what is on the face, and a negative energy is downhill from the clean face and the gas. The H* is on one of the face's anions. A tilt is from the face's normal, and the thickness runs from the clean face's highest atom to each molecule's highest, both other than H, and is averaged over the cell's molecules. The change of work function is that of the vacuum level over the face, against that under the slab. It leaves out band bending.", "layers": [{"molecules_per_nm²": 4.84, "area_per_molecule_Å²": 20.7, "molecules_in_the_cell": 3, "k_points": "2×3", "energy_of_the_equation_per_molecule_eV": {"rev-vdW-DF2": -1.89, "r²SCAN+rVV10": -2.09, "optB88-vdW": -2.29, "BEEF-vdW": -1.41}, "energy_per_area_in_rev-vdW-DF2_eV_per_nm²": -9.2, "change_of_work_function_eV": {"rev-vdW-DF2": -1.95, "r²SCAN+rVV10": -2.0, "optB88-vdW": -1.95, "BEEF-vdW": -1.83}, "tilt_of_each_tail_degrees": [19, 18, 16], "thickness_Å": 10.5, "each_molecule's_bonds_to_the_face_Å": ["none", "O–Cu 1.88", "O–Cu 1.84, O–Cu 2.41"], "packings_relaxed_with_the_potential": 480, "DFT's_other_packings_above_it_eV_per_molecule": [0.0, 0.0, 0.0, 0.06], "notes_on_the_results": {"doubts": ["Not every molecule has a bond to the face, going by distances.", "Protons moved as it relaxed. In each cell the molecules have given 2 to the face, where by the equation they give 3. The values are of the relaxed structure.", "One of the face's Cu has moved by 1.4 Å under the layer, and the values include that change of the face."]}}, {"molecules_per_nm²": 3.23, "area_per_molecule_Å²": 31.0, "molecules_in_the_cell": 1, "k_points": "3×3", "energy_of_the_equation_per_molecule_eV": {"rev-vdW-DF2": -2.1, "r²SCAN+rVV10": -2.27, "optB88-vdW": -2.42, "BEEF-vdW": -1.73}, "energy_per_area_in_rev-vdW-DF2_eV_per_nm²": -6.8, "change_of_work_function_eV": {"rev-vdW-DF2": -1.44, "r²SCAN+rVV10": -1.49, "optB88-vdW": -1.46, "BEEF-vdW": -1.38}, "tilt_of_each_tail_degrees": [44], "thickness_Å": 8.4, "each_molecule's_bonds_to_the_face_Å": ["O–Cu 1.87"], "packings_relaxed_with_the_potential": 237, "DFT's_other_packings_above_it_eV_per_molecule": [0.0, 0.14], "doubts": ["Some of these results are doubtful; see the notes after them."], "notes_on_the_results": {"doubts": ["Protons moved as it relaxed. In each cell the molecules have given none to the face, where by the equation they give 1. The values are of the relaxed structure.", "One of the face's Cu has moved by 1.4 Å under the layer, and the values include that change of the face."]}}], "between_the_densities": {"molecules_per_nm²_with_the_lowest_energy_per_molecule": {"rev-vdW-DF2": 3.23, "r²SCAN+rVV10": 3.23, "optB88-vdW": 3.23, "BEEF-vdW": 3.23}, "one_density_is_within_0.05_eV_of_the_lowest_in_every_method": true, "energy_of_each_added_molecule_eV": {"from 3.23 to 4.84 per nm²": {"rev-vdW-DF2": -1.5, "r²SCAN+rVV10": -1.7, "optB88-vdW": -2.0, "BEEF-vdW": -0.8}}, "note": "An added molecule's energy is a small difference between two layers, which magnifies their errors several times."}, "structure_of_one_layer": {"molecules_per_nm²": 3.23, "cell_Å": [[2.991, -5.181, 0.0], [2.991, 5.181, 0.0], [0.0, 0.0, 36.0]], "atoms_Å": ["O 3.50 1.74 1.00 held", "Cu 0.98 -0.50 2.22 held", "Cu 2.12 2.66 1.72 held", "Cu 1.95 -2.58 1.63 held", "Cu 3.38 0.08 1.69 held", "O 3.50 -1.71 2.11 held", "O 2.84 -4.79 3.47 held", "Cu 3.04 -1.50 3.91 held", "Cu 4.33 1.22 4.16 held", "Cu 1.33 1.23 4.21 held", "Cu 2.77 3.87 4.25 held", "O 2.84 2.11 4.84 held", "O 2.76 -1.35 5.78", "Cu 2.83 2.08 6.67", "Cu 1.28 -0.48 6.54", "Cu 4.26 -0.50 6.53", "Cu 2.77 -3.06 6.56", "O 5.76 0.38 7.26", "O 2.79 2.09 8.51", "Cu 2.57 5.41 9.12", "Cu 4.18 -2.21 8.82", "Cu 4.33 2.96 9.06", "Cu 2.76 0.30 8.96", "O 2.80 -1.36 9.76", "O 1.10 -6.56 11.83", "C 2.23 -5.91 11.87", "O 2.65 -5.10 10.98", "C 3.09 -6.20 13.04", "C 4.30 -5.52 13.21", "C 5.16 -5.88 14.24", "C 4.85 -6.94 15.11", "C 3.61 -7.59 14.95", "C 2.74 -7.22 13.94", "C 5.80 -7.40 16.14", "C 6.55 -6.48 16.90", "C 7.43 -6.92 17.89", "C 7.60 -8.29 18.12", "C 6.88 -9.21 17.36", "C 5.99 -8.77 16.38", "H 4.57 -4.73 12.50", "H 6.13 -5.37 14.33", "H 3.32 -8.38 15.65", "H 1.78 -7.73 13.82", "H 6.41 -5.41 16.74", "H 7.98 -6.19 18.48", "H 8.29 -8.63 18.90", "H 7.02 -10.28 17.52", "H 5.46 -9.50 15.76", "H 0.47 3.87 10.90"]}, "run_times": ["rev-vdW-DF2 relaxation of a molecule in VASP, with the learned potential PET-MAD-S choosing the steps, 2 runs (25 atoms): 323 to 347 s each on 32 vCPUs (AMD EPYC).", "single points of a molecule in VASP, in rev-vdW-DF2, optB88-vdW, BEEF-vdW (25 atoms): 504 s on 32 vCPUs (AMD EPYC).", "single points of a molecule in VASP, in r²SCAN+rVV10 (25 atoms): 459 s on 32 vCPUs (AMD EPYC).", "search over packings with the learned potential PET-MAD-S and D3, 7 runs (81 to 123 atoms): 895 to 2,612 s each on 32 vCPUs (AMD EPYC, Intel Xeon).", "rev-vdW-DF2 relaxation in VASP, with the learned potential PET-MAD-S choosing the steps, 5 runs (123 atoms): 929 to 2,235 s each on 32 vCPUs (AMD EPYC, Intel Xeon).", "rev-vdW-DF2 relaxation in VASP, with the learned potential PET-MAD-S choosing the steps, 7 runs (24 to 49 atoms): 644 to 4,913 s each on 16 vCPUs (AMD EPYC).", "single points in VASP, in rev-vdW-DF2, optB88-vdW, BEEF-vdW (123 atoms): 1,242 s on 32 vCPUs (Intel Xeon).", "single points in VASP, in r²SCAN+rVV10, 4 runs (24 to 123 atoms): 270 to 1,126 s each on 32 vCPUs (AMD EPYC).", "single points in VASP, in rev-vdW-DF2, with spin (123 atoms): 1,259 s on 32 vCPUs (AMD EPYC).", "single points in VASP, in rev-vdW-DF2, optB88-vdW, BEEF-vdW, 3 runs (24 to 49 atoms): 670 to 998 s each on 16 vCPUs (AMD EPYC, Intel Xeon).", "search over packings with the learned potential PET-MAD-S and D3, 7 runs (35 to 49 atoms): 181 to 425 s each on 16 vCPUs (AMD EPYC, Intel Xeon).", "single points in VASP, in rev-vdW-DF2, with spin (49 atoms): 565 s on 16 vCPUs (AMD EPYC)."]}